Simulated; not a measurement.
{"material": "F-43m TiPtGe(110) on P4mm PbTiO₃(100)", "family": "junctions of semiconductors and insulators", "design": {"substrate": "PbTiO3", "film": "TiPtGe", "fit": 1}, "method": "One abrupt interface between two stoichiometric slabs in vacuum, at 0 K, with the film strained to the substrate. Each crystal was relaxed beforehand in r²SCAN+rVV10 in VASP. The learned potential PET-MAD ranked its faces and endings, and with D3 chose the arrangement, and but for a ferromagnet set the film's thinning and inner displacements and each slab's far face, which DFT holds as they are. r²SCAN+rVV10 in our DFT code (PAW, 480 eV, dipole correction) relaxed up to 6 Å on each side of the interface, and the same atoms of each slab alone, for up to three pairs of endings. The values are those of the pair with the highest work of separation less what its two cuts cost in the potential. Band edges are those of the unstrained bulk crystals in HSE06, plus any spin–orbit shift from r²SCAN in VASP, lined up by the atoms' potentials in each slab's middle, and followed to the interface along any field there.", "check_against_measurements": {"summary": "The valence offsets were compared with published measurements on 103 pairs, whatever face was measured, and the conduction offsets on 40, many of them derived from measured gaps. They were 0.91 and 0.93 eV off (root mean square). Half of the valence offsets were within 0.38 eV, but 19 missed by over 1 eV, and the worst by 3.9 eV. Sorted afterwards, those with a face that is said to be made neutral by a partly filled plane, or with a warning of a field, did no better than predicting no change, and those with a gap of over 6 eV were about 1.2 eV off. The work and the dipole are unchecked. About a fifth of the library was added after this comparison: most of its magnets, ordered alloys and semimetals, every crystal of over 24 atoms, and those with Pr, Nd or a noble gas.", "properties": {"valence offset": {"bar": "missed, with a mean error in a change of 0.92 eV, against a bar of 0.35 and 1.76 for predicting no change", "least_change_taken_as_resolved": "0.95 eV"}, "conduction offset": {"bar": "missed, with a mean error in a change of 0.70 eV, against a bar of 0.35 and 1.42 for predicting no change", "least_change_taken_as_resolved": "0.95 eV"}}}, "warnings": ["Nothing tests whether the two crystals would react, or whether this interface could be grown. Other faces, endings or oxygen contents can give very different values."], "caution": "Some of these results are doubtful; see the notes after them.", "substrate": {"formula": "PbTiO3", "space_group": "P4mm", "lattice_lengths_A": [3.895, 3.895, 4.133], "face": "(100)", "cells_in_the_ending": 1, "outer_planes_before_relaxing": "PbO, TiO₂ at 1.9 Å", "hse06_gap_eV": 2.86, "spin_orbit_coupling_included": true, "bare_ionisation_energy_eV": 5.13, "bare_electron_affinity_eV": 2.27}, "film": {"formula": "TiPtGe", "space_group": "F-43m", "lattice_lengths_A": [5.937, 5.937, 5.937], "face": "(110)", "cells_in_the_ending": 1, "outer_planes_before_relaxing": "TiPtGe, TiPtGe at 2.1 Å", "hse06_gap_eV": 1.5, "spin_orbit_coupling_included": true, "bare_ionisation_energy_eV": 4.73, "bare_electron_affinity_eV": 3.23}, "fit": "2 cells of TiPtGe(110) on 3 of PbTiO₃(100), with [1-10] along [001], in 48.3 Å² and 141 atoms; the film is strained by −1.6% and −1.6% in the plane and +1.4% along its normal", "values": {"valence_offset_eV": 2.1, "conduction_offset_eV": 0.74, "work_of_separation_J_per_m2": 1.83, "shortest_distance_across_A": 1.82, "interface_dipole_eV": 1.7, "alignment": "staggered (type II), with the lower conduction edge in PbTiO₃ and the higher valence edge in TiPtGe"}, "standard_errors": {}, "definitions": {"valence_offset_eV": "The film's valence edge less the substrate's.", "conduction_offset_eV": "The film's conduction edge less the substrate's.", "work_of_separation_J_per_m2": "The energy to part the interface into two relaxed slabs, with the film still strained.", "shortest_distance_across_A": "The shortest distance between an atom of the substrate and one of the film.", "interface_dipole_eV": "How far joining raises the film's levels against the substrate's, from where a common vacuum level puts them."}, "search": ["the learned potential PET-MAD, with D3's dispersion, relaxed 32 placings of 2 pairs of endings, and has a work of separation of 1.92 J/m² for this one", "PbTiO₃ ends, before relaxing and in one cell of its face, in PbO, TiO₂ at 1.9 Å", "TiPtGe ends, before relaxing and in one cell of its face, in TiPtGe, TiPtGe at 2.1 Å"], "other_endings": ["in the same DFT with PbTiO₃ ending in TiO₂, PbO at 1.9 Å, which ranks 0.17 J/m² behind: valence offset +2.19 eV, conduction offset +0.84 eV, dipole +0.80 eV and work of separation 1.66 J/m²"], "bonding": "shortest distance across 1.82 Å (Ti–O, the film's atom first); contacts within 1.17 times their covalent radii and 0.7 Å of both atoms' shortest: Ti–O 4.1 per nm² at 1.82–1.86 Å, Ge–O 2.1 per nm² at 1.98 Å, Pt–Pb 6.2 per nm² at 2.81–2.89 Å, Ge–Pb 4.1 per nm² at 2.95–3.08 Å", "structure": {"cell_A": [[0.0, 4.133, 0.0], [-11.686, 0.0, 0.0], [0.0, 0.0, 56.0]], "symbols": "Ti O O Pb O Ti O O Pb O Ti O O Pb O Ti O O Pb O Ti O O Pb O Ti O O Pb O Ti O O Pb O Ti O O Pb O Ti O O Pb O Ti O O Pb O Ti O O Pb O Ti O O Pb O Ti O O Pb O Ti O O Pb O Ti O O Pb O Ti Pt Ge Ti Pt Ge Ti Pt Ge Ti Pt Ge Ti Pt Ge Ti Pt Ge Ti Pt Ge Ti Pt Ge Ti Pt Ge Ti Pt Ge Ti Pt Ge Ti Pt Ge Ti Pt Ge Ti Pt Ge Ti Pt Ge Ti Pt Ge Ti Pt Ge Ti Pt Ge Ti Pt Ge Ti Pt Ge Ti Pt Ge Ti Pt Ge", "substrate_atoms": 75, "positions_from_the_learned_potential_A": [[-5.85, 2.24, 7.4], [-5.84, 0.47, 7.32], [-7.79, 2.51, 7.21], [-7.79, 0.08, 9.06], [-5.84, 2.51, 9.21], [-5.85, 2.23, 11.19], [-5.84, 0.46, 11.17], [-7.79, 2.55, 11.17], [-7.79, 0.02, 13.11], [-5.84, 2.54, 13.11], [-5.84, 2.23, 15.05], [-5.84, 0.44, 15.05], [-7.79, 2.54, 15.05], [-7.79, 0.02, 17.0], [-5.84, 2.54, 17.0], [-5.84, 2.23, 18.95], [-5.84, 0.44, 18.95], [-7.79, 2.54, 18.95], [-7.72, 4.12, 20.98], [-5.87, 2.58, 20.87], [-5.85, 2.23, 22.93], [-5.83, 0.41, 22.76], [-7.85, 2.47, 22.89], [-7.56, 0.25, 25.44], [-5.61, 2.46, 24.68], [-1.95, 2.24, 7.4], [-1.95, 0.47, 7.32], [-3.89, 2.51, 7.21], [-3.9, 0.08, 9.06], [-1.95, 2.51, 9.21], [-1.95, 2.23, 11.19], [-1.95, 0.46, 11.17], [-3.89, 2.55, 11.17], [-3.9, 0.02, 13.11], [-1.95, 2.54, 13.11], [-1.95, 2.23, 15.05], [-1.95, 0.44, 15.05], [-3.9, 2.54, 15.05], [-3.9, 0.02, 17.0], [-1.95, 2.54, 17.0], [-1.95, 2.23, 18.95], [-1.95, 0.44, 18.95], [-3.9, 2.54, 18.95], [-4.04, 0.06, 20.94], [-1.81, 2.51, 20.87], [-1.98, 2.24, 22.63], [-1.92, 0.44, 22.87], [-3.83, 2.49, 22.73], [-4.12, 0.24, 24.97], [-2.8, 2.41, 26.29], [-9.74, 2.24, 7.4], [-9.74, 0.47, 7.32], [-11.68, 2.51, 7.21], [-0.0, 0.08, 9.06], [-9.74, 2.51, 9.21], [-9.74, 2.23, 11.19], [-9.74, 0.46, 11.17], [-11.68, 2.55, 11.17], [0.0, 0.02, 13.11], [-9.74, 2.54, 13.11], [-9.74, 2.23, 15.05], [-9.74, 0.44, 15.05], [0.0, 2.54, 15.05], [0.0, 0.02, 17.0], [-9.74, 2.54, 17.0], [-9.74, 2.23, 18.95], [-9.74, 0.44, 18.95], [0.0, 2.54, 18.95], [-11.58, 0.06, 20.83], [-9.84, 2.51, 21.01], [-9.68, 2.26, 22.97], [-9.85, 0.45, 23.02], [-0.12, 2.51, 23.18], [-11.68, 0.3, 24.6], [-9.87, 2.43, 25.07], [-10.04, 2.39, 48.67], [-5.71, 0.33, 48.59], [-7.21, 2.39, 48.79], [-7.14, 0.32, 46.61], [-8.62, 2.39, 46.56], [-10.06, 0.32, 46.56], [-10.05, 2.38, 44.44], [-5.68, 0.32, 44.47], [-7.16, 2.38, 44.45], [-7.13, 0.31, 42.34], [-8.6, 2.38, 42.34], [-10.09, 0.31, 42.34], [-10.05, 2.38, 40.21], [-5.68, 0.31, 40.21], [-7.16, 2.38, 40.21], [-7.13, 0.31, 38.08], [-8.6, 2.38, 38.08], [-10.09, 0.31, 38.08], [-10.05, 2.38, 35.95], [-5.68, 0.31, 35.95], [-7.16, 2.38, 35.95], [-7.13, 0.31, 33.82], [-8.6, 2.38, 33.82], [-10.09, 0.31, 33.82], [-10.05, 2.38, 31.68], [-5.69, 0.32, 31.7], [-7.18, 2.38, 31.7], [-7.15, 0.32, 29.58], [-8.64, 2.39, 29.58], [-10.07, 0.32, 29.49], [-9.93, 2.4, 26.91], [-5.6, 0.32, 27.52], [-7.17, 2.38, 27.56], [-4.2, 2.39, 48.67], [-11.55, 0.33, 48.59], [-1.36, 2.39, 48.79], [-1.29, 0.32, 46.61], [-2.78, 2.39, 46.56], [-4.22, 0.32, 46.56], [-4.21, 2.38, 44.44], [-11.52, 0.32, 44.47], [-1.32, 2.38, 44.45], [-1.29, 0.31, 42.34], [-2.76, 2.38, 42.34], [-4.24, 0.31, 42.34], [-4.21, 2.38, 40.21], [-11.53, 0.31, 40.21], [-1.32, 2.38, 40.21], [-1.29, 0.31, 38.08], [-2.76, 2.38, 38.08], [-4.24, 0.31, 38.08], [-4.21, 2.38, 35.95], [-11.53, 0.31, 35.95], [-1.32, 2.38, 35.95], [-1.29, 0.31, 33.82], [-2.76, 2.38, 33.82], [-4.24, 0.31, 33.82], [-4.21, 2.38, 31.72], [-11.51, 0.32, 31.68], [-1.29, 2.38, 31.73], [-1.25, 0.32, 29.56], [-2.72, 2.39, 29.63], [-4.21, 0.32, 29.64], [-4.16, 2.38, 27.55], [-11.5, 0.34, 27.42], [-1.24, 2.4, 27.53]], "relaxed_positions_A": [[-5.85, 2.24, 7.4], [-5.84, 0.47, 7.32], [-7.79, 2.51, 7.21], [-7.79, 0.08, 9.06], [-5.84, 2.51, 9.21], [-5.85, 2.23, 11.19], [-5.84, 0.46, 11.17], [-7.79, 2.55, 11.17], [-7.79, 0.02, 13.11], [-5.84, 2.54, 13.11], [-5.84, 2.23, 15.05], [-5.84, 0.44, 15.05], [-7.79, 2.54, 15.05], [-7.79, 0.02, 17.0], [-5.84, 2.54, 17.0], [-5.84, 2.23, 18.95], [-5.84, 0.44, 18.95], [-7.79, 2.54, 18.95], [-7.69, 4.14, 21.0], [-5.88, 2.56, 20.85], [-5.82, 2.23, 22.93], [-5.84, 0.39, 22.73], [-7.85, 2.45, 22.87], [-7.47, 0.2, 25.39], [-5.6, 2.45, 24.66], [-1.95, 2.24, 7.4], [-1.95, 0.47, 7.32], [-3.89, 2.51, 7.21], [-3.9, 0.08, 9.06], [-1.95, 2.51, 9.21], [-1.95, 2.23, 11.19], [-1.95, 0.46, 11.17], [-3.89, 2.55, 11.17], [-3.9, 0.02, 13.11], [-1.95, 2.54, 13.11], [-1.95, 2.23, 15.05], [-1.95, 0.44, 15.05], [-3.9, 2.54, 15.05], [-3.9, 0.02, 17.0], [-1.95, 2.54, 17.0], [-1.95, 2.23, 18.95], [-1.95, 0.44, 18.95], [-3.9, 2.54, 18.95], [-4.04, 0.07, 20.96], [-1.78, 2.51, 20.87], [-1.98, 2.23, 22.63], [-1.87, 0.43, 22.8], [-3.83, 2.46, 22.68], [-4.04, 0.23, 25.1], [-2.82, 2.39, 26.31], [-9.74, 2.24, 7.4], [-9.74, 0.47, 7.32], [-11.68, 2.51, 7.21], [-0.0, 0.08, 9.06], [-9.74, 2.51, 9.21], [-9.74, 2.23, 11.19], [-9.74, 0.46, 11.17], [-11.68, 2.55, 11.17], [0.0, 0.02, 13.11], [-9.74, 2.54, 13.11], [-9.74, 2.23, 15.05], [-9.74, 0.44, 15.05], [0.0, 2.54, 15.05], [0.0, 0.02, 17.0], [-9.74, 2.54, 17.0], [-9.74, 2.23, 18.95], [-9.74, 0.44, 18.95], [0.0, 2.54, 18.95], [-11.58, 0.09, 20.84], [-9.87, 2.49, 21.02], [-9.67, 2.26, 22.97], [-9.9, 0.44, 23.03], [-0.14, 2.5, 23.26], [-11.7, 0.29, 24.6], [-9.86, 2.43, 25.08], [-10.06, 2.4, 48.69], [-5.73, 0.33, 48.61], [-7.23, 2.39, 48.81], [-7.16, 0.32, 46.62], [-8.64, 2.39, 46.57], [-10.08, 0.32, 46.58], [-10.07, 2.39, 44.46], [-5.7, 0.32, 44.48], [-7.18, 2.39, 44.47], [-7.15, 0.32, 42.35], [-8.63, 2.38, 42.35], [-10.11, 0.32, 42.35], [-10.07, 2.38, 40.22], [-5.71, 0.32, 40.22], [-7.19, 2.38, 40.22], [-7.15, 0.32, 38.09], [-8.63, 2.38, 38.09], [-10.11, 0.32, 38.09], [-10.07, 2.38, 35.96], [-5.71, 0.32, 35.96], [-7.19, 2.38, 35.96], [-7.15, 0.32, 33.83], [-8.63, 2.38, 33.83], [-10.11, 0.32, 33.83], [-10.09, 2.38, 31.69], [-5.71, 0.32, 31.72], [-7.2, 2.38, 31.71], [-7.16, 0.32, 29.59], [-8.65, 2.38, 29.61], [-10.05, 0.32, 29.52], [-9.88, 2.4, 26.9], [-5.6, 0.31, 27.53], [-7.17, 2.36, 27.57], [-4.22, 2.4, 48.69], [-11.57, 0.33, 48.61], [-1.39, 2.39, 48.81], [-1.32, 0.32, 46.62], [-2.8, 2.39, 46.57], [-4.24, 0.32, 46.58], [-4.23, 2.39, 44.46], [-11.54, 0.32, 44.48], [-1.34, 2.39, 44.47], [-1.31, 0.32, 42.35], [-2.78, 2.38, 42.35], [-4.26, 0.32, 42.35], [-4.23, 2.38, 40.22], [-11.55, 0.32, 40.22], [-1.34, 2.38, 40.22], [-1.31, 0.32, 38.09], [-2.78, 2.38, 38.09], [-4.26, 0.32, 38.09], [-4.23, 2.38, 35.96], [-11.55, 0.32, 35.96], [-1.34, 2.38, 35.96], [-1.31, 0.32, 33.83], [-2.78, 2.38, 33.83], [-4.26, 0.32, 33.83], [-4.23, 2.38, 31.73], [-11.54, 0.32, 31.69], [-1.32, 2.38, 31.74], [-1.26, 0.32, 29.54], [-2.73, 2.38, 29.65], [-4.23, 0.31, 29.66], [-4.17, 2.37, 27.58], [-11.48, 0.33, 27.41], [-1.27, 2.39, 27.54]], "largest_force_eV_per_A": 0.056}, "notes_on_the_results": {"known_limit": "The crystals have begun to react or mix, which the values include, where atoms have lost at least half of their shortest bonds to their own crystal and are bonded to the other: 1 O of PbTiO₃ (from Ti to Ti). Where a line on other endings gives only their values, their warnings weren't printed. Such an ending may have a field, charge in its bands, next to no gap or rearranged atoms, as about half of those in a test of junctions did. Our DFT code often warns that a k-mesh, which is shifted off Γ, lacks the crystal's symmetry. For 107 bulk crystals with that warning, the HSE06 gaps were within 0.1 eV of VASP's. Its effect on the slabs is untested.", "warnings": ["Alone, the slab of TiPtGe has states deep in its gap, as a face that isn't fully reconstructed does. Its bare levels, the dipole and the work may therefore be far from a real surface's.", "The interface has rearranged, moving an atom of O in PbTiO₃ by 1.8 Å. The work includes that, and another search could end elsewhere."]}, "run_times": ["structure search with the learned potential PET-MAD and D3 (141 atoms): 223 s on 16 vCPUs (Intel Xeon).", "r²SCAN+rVV10 potentials and edges of a bulk crystal in our DFT code, 2 runs (3 to 5 atoms): 4 to 5 s each on 16 vCPUs (AMD EPYC).", "HSE06 band edges of a bulk crystal in our DFT code, 2 runs (3 to 5 atoms): 8 to 10 s each on 16 vCPUs (AMD EPYC).", "r²SCAN+rVV10 relaxation of a slab in our DFT code, 5 runs (66 to 141 atoms): 48 to 478 s each on 16 vCPUs (AMD EPYC).", "r²SCAN+rVV10 single point of a slab in our DFT code, 5 runs (66 to 141 atoms): 25 to 215 s each on 16 vCPUs (AMD EPYC)."]}